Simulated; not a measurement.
{"series": "Adsorption of SiH2Cl2 on wurtzite ZnO(10-10)", "what_changes": "how the surface is ended", "about": "These values are gathered from the members' own records, and the series may have further members that aren't given here. A pair of members is compared in the methods that have both. The methods disagree on it if two put it in opposite orders, each by more than any stated margin, and it's otherwise too close to tell if one is within that margin. Signs are counted likewise. A percentage is null where the mean size is within the margin. Agreement between methods doesn't show that they're right.", "quantities": [{"quantity": "adsorption energy, in eV", "methods_and_checks": ["Plane-wave PAW DFT, with one adsorbate in a periodic slab's cell. A learned potential proposed the poses, r²SCAN+rVV10 relaxed the best, and the other functionals took its lowest structure, which they relaxed again on metals and left as it was elsewhere, so another form may be lower in them. Each value is for the lowest structure found in which the adsorbate stays whole, counted from the clean slab and the free adsorbate, and is negative for binding. A member that reacted in every start, or in effect in its lowest structure, is missing. Reactions weren't searched for and no barrier was calculated, so a member with no remark on a lower product may be only metastable too. Members can also differ in their cell, as each one's coverage shows, and unlike surfaces in their slab's thickness and in how fully they're ended."], "members": [{"member": "bare wurtzite ZnO(10-10)", "note": "0.7 per nm²; Si bonded to the surface's O at 1.62 Å, with 1 Si–Cl bond much stretched, with 1 Zn–O bond of the slab opened; its class is unchecked against measurements; its own record has a doubt", "r²SCAN+rVV10": -2.71, "rev-vdW-DF2": -2.39, "RPBE-D3": -2.41, "HSE06-D3": -2.89, "ωB97M-V": -2.82}, {"member": "fluorinated wurtzite ZnO(10-10), with 11.9 F per nm²", "note": "0.7 per nm²; no bond to the surface; counted from a metastable form of the clean slab; the search also met a lower product of a reaction, at -1.51 eV in r²SCAN+rVV10; its class is unchecked against measurements", "r²SCAN+rVV10": -0.55, "rev-vdW-DF2": -0.38, "RPBE-D3": -0.33, "HSE06-D3": -0.53, "ωB97M-V": -0.54}, {"member": "hydroxylated wurtzite ZnO(10-10), with 3.0 terminal OH, 3.0 bridging OH and 3.0 H₂O per nm²", "note": "0.7 per nm²; Si bonded to the surface's O at 1.69 Å, hydrogen-bonded; the search also met a lower product of a reaction, at -1.69 eV in r²SCAN+rVV10; its class is unchecked against measurements", "r²SCAN+rVV10": -1.1, "rev-vdW-DF2": -0.81, "RPBE-D3": -0.77, "HSE06-D3": -1.12, "ωB97M-V": -1.09}], "agreement": {"margin": 0.05, "all methods": {"on_each_member's_sign": {"agree": 3, "disagree": 0}, "on_each_pair's_order": {"agree": 3, "disagree": 0}}, "rev-vdW-DF2 against r²SCAN+rVV10": {"on_each_member's_sign": {"agree": 3, "disagree": 0}, "on_each_pair's_order": {"agree": 3, "disagree": 0}, "mean_difference": 0.26, "mean_absolute_difference_as_percent_of_the_mean_size": 17.9, "mean_absolute_difference_in_changes_between_members_as_percent_of_their_mean_size": 6.9}, "RPBE-D3 against r²SCAN+rVV10": {"on_each_member's_sign": {"agree": 3, "disagree": 0}, "on_each_pair's_order": {"agree": 3, "disagree": 0}, "mean_difference": 0.283, "mean_absolute_difference_as_percent_of_the_mean_size": 19.5, "mean_absolute_difference_in_changes_between_members_as_percent_of_their_mean_size": 5.1}, "HSE06-D3 against r²SCAN+rVV10": {"on_each_member's_sign": {"agree": 3, "disagree": 0}, "on_each_pair's_order": {"agree": 3, "disagree": 0}, "mean_difference": -0.06, "mean_absolute_difference_as_percent_of_the_mean_size": 5.0, "mean_absolute_difference_in_changes_between_members_as_percent_of_their_mean_size": 9.3}, "ωB97M-V against r²SCAN+rVV10": {"on_each_member's_sign": {"agree": 3, "disagree": 0}, "on_each_pair's_order": {"agree": 3, "disagree": 0}, "mean_difference": -0.03, "mean_absolute_difference_as_percent_of_the_mean_size": 3.0, "mean_absolute_difference_in_changes_between_members_as_percent_of_their_mean_size": 5.6}}}]}